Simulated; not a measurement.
{"formula": "Al2Sn2S5", "space_group": "Pna2_1", "property": "orbital make-up of the electronic states", "method": {"name": "r²SCAN, with Löwdin's projections of the states", "program": "our DFT code", "known_error": "In our tests on 61 crystals, our DFT code and VASP agreed within 0.05 eV on a centre and 1 point on a share nine times in ten, but another choice of orbitals often changes a share by 10 to 60% of itself, and typically moves a centre by 0.1 eV, or by 0.3 for an early metal's d and 0.7 for a metal's p."}, "notes": ["Our DFT code projects the states on free atoms' orbitals, made orthogonal by Löwdin's method, and our own script averages over energy, so counts and shares are approximate.", "A shell's centre is the mean energy of the middle 80% of its filled states, over all its element's atoms, and its marks are the means around their 10% and 90% points. Its count includes its share of the bonds, so a formally empty shell has one too.", "Energies are from the valence-band top, and states are counted down to −17 eV. A shell may have gaps between its marks, so its centre is a mean and needn't be a level. Weight in a distant band can pull a mark far out, and the centre too.", "The shares of the highest filled and the lowest empty state are means over any states that are degenerate with them. Those within 0.3 eV can differ, since a flatter band nearby can outweigh that state.", "The rest of the states lies in shells that aren't named, such as most elements' outer s, or in no orbital, as between the atoms.", "These states are calculated without spin–orbit coupling, which would split Sn 5p.", "The remaining notes are on the crystal's structure and ground state.", "The gap in r²SCAN is typically 20 to 30% too narrow, by our tests."], "values": {"filled_shells": {"Al 3p": {"electrons_per_atom": 1.6, "centre_eV": null, "lower_mark_eV": null, "upper_mark_eV": -2.2}, "Sn 5s": {"electrons_per_atom": 1.8, "centre_eV": -5.16, "lower_mark_eV": -8.5, "upper_mark_eV": -0.4}, "Sn 5p": {"electrons_per_atom": 1.6, "centre_eV": null, "lower_mark_eV": null, "upper_mark_eV": -0.9}, "S 3p": {"electrons_per_atom": 4.7, "centre_eV": -2.76, "lower_mark_eV": -5.6, "upper_mark_eV": -1.0}}, "shares_within_0.3_eV_of_the_valence_band_top_percent": {"S 3p": 58, "Sn 5s": 29, "Sn 5p": 9, "Al 3p": 1, "the rest": 3}, "shares_within_0.3_eV_of_the_conduction_band_bottom_percent": {"Sn 5p": 57, "S 3p": 14, "Sn 5s": 8, "Al 3p": 5, "the rest": 16}, "shares_of_the_highest_filled_state_percent": {"S 3p": 59, "Sn 5s": 30, "Sn 5p": 8, "Al 3p": 1, "the rest": 2}, "shares_of_the_lowest_empty_state_percent": {"Sn 5p": 62, "S 3p": 11, "Sn 5s": 6, "Al 3p": 4, "the rest": 17}}, "structure": {"cell": {"a": 12.573, "b": 6.327, "c": 10.958}, "sites": [["Al", "4a", 0.1815, 0.1502, 0], ["Al", "4a", 0.2321, 0.6463, 0.1668], ["Sn", "4a", 0.0157, 0.4496, 0.5245], ["Sn", "4a", 0.039, 0.0475, 0.298], ["S", "4a", 0.0084, 0.1409, 0.0586], ["S", "4a", 0.0634, 0.6456, 0.2419], ["S", "4a", 0.172, 0.986, 0.8151], ["S", "4a", 0.2133, 0.4847, 0.6381], ["S", "4a", 0.2269, 0.4893, 0.9837]], "relaxed_in": "r²SCAN", "starting_structure": "a guess, made by putting other elements into another crystal's structure, and relaxing or resizing it with learned potentials"}, "ground_state": {"method": "r²SCAN", "program": "our DFT code", "energy_above_hull_meV_per_atom": 0, "magnetic_order": "none"}, "notes_on_the_results": {"notes": ["Part of Al 3p lies far down, among the s bands, which pull its lower mark down to −13.0 eV, and can pull its centre too, which comes out at −6.87 eV, so neither is given as a value.", "Part of Sn 5p lies far down, among the s bands, which pull its lower mark down to −11.7 eV, and can pull its centre too, which comes out at −3.65 eV, so neither is given as a value."]}, "run_times": {"this_property": ["Our DFT code, r²SCAN single point with density of states (36 atoms, 36 k-points, 225-point k-mesh for the density of states): 2.1 min on 16 vCPUs (AMD EPYC)."]}}